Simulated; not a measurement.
{"material": "Pbca PdSe₂(001) on I4/mmm Ba₂ZnN₂(001)", "family": "junctions of semiconductors and insulators", "design": {"substrate": "Ba2ZnN2", "film": "PdSe2", "fit": 1}, "method": "One abrupt interface between two stoichiometric slabs in vacuum, at 0 K, with the film strained to the substrate. Indices are on the axes of each space group's standard setting. Each crystal was relaxed beforehand in r²SCAN+rVV10 in VASP. The learned potential PET-MAD ranked its faces and endings, and with D3 chose the arrangement, and but for magnetic metals and some other magnets set the film's thinning and inner displacements and each slab's far face, which DFT holds as they are. r²SCAN+rVV10 in our DFT code (PAW, 480 eV, dipole correction) relaxed up to 6 Å on each side of the interface, and the same atoms of each slab alone, for up to three pairs of endings. The values are those of the pair with the highest work of separation less the cost of its two cuts, which is the potential's less what the bare slabs gain in DFT. Band edges are those of the unstrained bulk crystals in HSE06, plus any spin–orbit shift, lined up by the atoms' potentials in each slab's middle, and followed to the interface along any field there. The spin–orbit shifts of PdSe₂ are HSE06's own, on that build. They're how far the whole zone's edges move, against the mean potential, when the coupling is turned on. The spin–orbit shifts of Ba₂ZnN₂ are from r²SCAN in VASP.", "check_against_measurements": {"summary": "The valence offsets were compared with published measurements on 103 pairs, whatever face was measured, and the conduction offsets on 40, many of them derived from measured gaps. They were 0.91 and 0.93 eV off (root mean square). Half of the valence offsets were within 0.38 eV, but 19 missed by over 1 eV, and the worst by 3.9 eV. Sorted afterwards, those with a face that is said to be made neutral by a partly filled plane, or with a warning of a field, did no better than predicting no change, and those with a gap of over 6 eV were about 1.2 eV off. The work and the dipole are unchecked. About a fifth of the library was added after this comparison: most of its magnets, ordered alloys and semimetals, every crystal of over 24 atoms, and those with Pr, Nd or a noble gas.", "properties": {"valence offset": {"bar": "missed, with a mean error in a change of 0.92 eV, against a bar of 0.35 and 1.76 for predicting no change", "least_change_taken_as_resolved": "0.95 eV"}, "conduction offset": {"bar": "missed, with a mean error in a change of 0.70 eV, against a bar of 0.35 and 1.42 for predicting no change", "least_change_taken_as_resolved": "0.95 eV"}}}, "known_limit": "Our DFT code often warns that a k-mesh, which is shifted off Γ, lacks the crystal's symmetry. For 107 bulk crystals with that warning, the HSE06 gaps were within 0.1 eV of VASP's. Its effect on the slabs is untested.", "warnings": ["Nothing tests how far the two crystals would react in time, or whether this interface could be grown. Other faces, endings or oxygen contents can give very different values."], "caution": "Some of these results are doubtful; see the notes after them.", "substrate": {"formula": "Ba2ZnN2", "space_group": "I4/mmm", "lattice_lengths_A": [4.146, 4.146, 12.914], "face": "(001)", "cells_in_the_ending": 1, "outer_planes_before_relaxing": "BaN, Zn at 2.0 Å", "on_the_relaxed_bare_face": "each element's outermost atom lies at a depth of 0.0 Å for Ba, 0.3 Å for N and 2.1 Å for Zn", "hse06_gap_eV": 1.18, "r2scan_rvv10_gap_without_spin_orbit_coupling_eV": 0.67, "spin_orbit_coupling_included": true, "bare_ionisation_energy_eV": 1.69, "bare_electron_affinity_eV": 0.5}, "film": {"formula": "PdSe2", "space_group": "Pbca", "lattice_lengths_A": [5.777, 5.901, 7.745], "face": "(001)", "cells_in_the_ending": 1, "outer_planes_before_relaxing": "Se₂, Pd₂ at 0.7 Å, Se₂ at 1.4 Å", "on_the_relaxed_bare_face": "each element's outermost atom lies at a depth of 0.0 Å for Se and 0.8 Å for Pd", "note": "The lattice lengths are the unstrained crystal's, and the bare levels the strained film's.", "hse06_gap_eV": 0.6, "r2scan_rvv10_gap_without_spin_orbit_coupling_eV": 0.07, "spin_orbit_coupling_included": true, "bare_ionisation_energy_eV": 5.1, "bare_electron_affinity_eV": 4.5}, "fit": "1 cell of PdSe₂(001) on 2 of Ba₂ZnN₂(001), with [010] along [1-10], in 34.4 Å² and 76 atoms; the film is strained by +1.5% and −0.6% in the plane and −0.9% along its normal", "values": {"valence_offset_eV": -0.06, "conduction_offset_eV": -0.64, "work_of_separation_J_per_m2": 0.78, "shortest_distance_across_A": 3.33, "interface_dipole_eV": 3.35, "alignment": "between types I and II, as the two valence edges are nearly level"}, "standard_errors": {"valence_offset_eV": 0.2, "conduction_offset_eV": 0.2, "interface_dipole_eV": 0.2}, "definitions": {"valence_offset_eV": "The film's valence edge less the substrate's.", "conduction_offset_eV": "The film's conduction edge less the substrate's.", "work_of_separation_J_per_m2": "The energy to part the interface into two relaxed slabs, with the film still strained.", "shortest_distance_across_A": "The shortest distance between an atom of the substrate and one of the film.", "interface_dipole_eV": "How far joining raises the film's levels against the substrate's, from where a common vacuum level puts them.", "standard_errors": "Rough allowances for tied endings, a field in a slab, charge in r²SCAN's bands or a semimetal's gap on the k-mesh. They aren't statistical, and leave out the method's own error."}, "search": ["the learned potential PET-MAD, with D3's dispersion, relaxed 32 placings, and has a work of separation of 0.89 J/m² for this one", "Ba₂ZnN₂ ends, before relaxing and in one cell of its face, in BaN, Zn at 2.0 Å", "PdSe₂ ends, before relaxing and in one cell of its face, in Se₂, Pd₂ at 0.7 Å, Se₂ at 1.4 Å"], "other_endings": [], "bonding": "shortest distance across 3.33 Å (Se–Ba, the film's atom first); contacts within 1.17 times their covalent radii and 0.7 Å of both atoms' shortest: Se–Ba 11.6 per nm² at 3.33–3.69 Å, Pd–Ba 5.8 per nm² at 3.90–3.92 Å", "structure": {"cell_A": [[4.146, 4.146, 0.0], [-4.146, 4.146, 0.0], [0.0, 0.0, 60.48]], "symbols": "Ba N Zn N Ba Ba N Zn N Ba Ba N Zn N Ba Ba N Zn N Ba Ba N Zn N Ba Ba N Zn N Ba Ba N Zn N Ba Ba N Zn N Ba Se Se Pd Pd Se Se Se Se Pd Pd Se Se Se Se Pd Pd Se Se Se Se Pd Pd Se Se Se Se Pd Pd Se Se Se Se Pd Pd Se Se", "substrate_atoms": 40, "positions_from_the_learned_potential_A": [[-4.14, 4.14, 6.76], [-2.06, 6.22, 7.14], [-2.07, 6.22, 8.95], [2.07, 2.08, 10.77], [4.14, 4.14, 10.91], [2.07, 2.07, 13.34], [4.15, 4.15, 13.52], [0.0, 0.0, 15.35], [0.0, 0.0, 17.17], [2.07, 2.07, 17.35], [0.0, 0.0, 19.8], [2.07, 2.07, 19.98], [2.07, 2.07, 21.8], [2.07, 2.07, 23.63], [4.15, 4.15, 23.81], [2.08, 2.1, 26.32], [-0.0, 8.16, 26.34], [0.01, 0.19, 28.14], [0.05, 0.75, 29.83], [2.07, 2.22, 30.64], [0.01, 4.14, 6.76], [-2.06, 2.07, 7.14], [-2.07, 2.07, 8.95], [-2.08, 2.08, 10.77], [-0.0, 4.14, 10.91], [-2.07, 2.07, 13.34], [-0.0, 4.15, 13.52], [0.0, 4.15, 15.35], [0.0, 4.15, 17.17], [2.07, 6.22, 17.35], [0.0, 4.15, 19.8], [2.07, 6.22, 19.98], [-2.07, 2.07, 21.8], [-2.07, 2.07, 23.63], [-0.0, 4.15, 23.81], [-2.07, 2.09, 26.27], [-0.0, 4.01, 26.34], [-0.0, 4.33, 28.14], [-0.05, 4.9, 29.82], [-2.06, 2.28, 30.32], [-0.92, 6.84, 53.72], [0.01, 1.76, 53.72], [2.13, 4.77, 52.95], [-2.05, 4.81, 52.95], [0.98, 6.87, 52.3], [0.05, 3.66, 52.3], [3.04, 4.79, 49.93], [-2.04, 5.73, 49.93], [0.02, 6.85, 49.24], [0.02, 2.71, 49.24], [1.14, 4.76, 48.52], [-2.07, 3.82, 48.53], [-0.94, 6.83, 46.11], [0.01, 1.74, 46.11], [2.09, 4.78, 45.4], [-2.05, 4.77, 45.4], [0.98, 6.87, 44.69], [0.03, 3.66, 44.69], [3.05, 4.8, 42.28], [-2.04, 5.74, 42.28], [0.02, 6.85, 41.56], [0.02, 2.71, 41.57], [1.14, 4.76, 40.85], [-2.07, 3.82, 40.86], [-0.94, 6.83, 38.44], [0.01, 1.74, 38.44], [2.09, 4.78, 37.73], [-2.05, 4.77, 37.73], [0.98, 6.86, 37.03], [0.03, 3.66, 37.03], [3.1, 4.85, 34.61], [-2.01, 5.84, 34.6], [0.06, 6.9, 33.91], [0.05, 2.77, 33.9], [1.17, 4.82, 33.17], [-2.03, 3.87, 33.24]], "relaxed_positions_A": [[-4.14, 4.14, 6.76], [-2.06, 6.22, 7.14], [-2.07, 6.22, 8.95], [2.07, 2.08, 10.77], [4.14, 4.14, 10.91], [2.07, 2.07, 13.34], [4.15, 4.15, 13.52], [0.0, 0.0, 15.35], [0.0, 0.0, 17.17], [2.07, 2.07, 17.35], [0.0, 0.0, 19.8], [2.07, 2.07, 19.98], [2.07, 2.07, 21.8], [2.07, 2.07, 23.63], [4.15, 4.15, 23.81], [2.08, 2.1, 26.34], [0.01, 8.2, 26.38], [0.01, 0.16, 28.19], [0.05, 0.62, 29.91], [2.08, 2.22, 30.67], [0.01, 4.14, 6.76], [-2.06, 2.07, 7.14], [-2.07, 2.07, 8.95], [-2.08, 2.08, 10.77], [-0.0, 4.14, 10.91], [-2.07, 2.07, 13.34], [0.0, 4.15, 13.52], [0.0, 4.15, 15.35], [0.0, 4.15, 17.17], [2.07, 6.22, 17.35], [0.0, 4.15, 19.8], [2.07, 6.22, 19.98], [-2.07, 2.07, 21.8], [-2.07, 2.07, 23.63], [0.0, 4.15, 23.81], [-2.07, 2.1, 26.27], [0.0, 4.05, 26.39], [0.01, 4.3, 28.2], [-0.04, 4.79, 29.92], [-2.05, 2.27, 30.34], [-0.92, 6.85, 53.67], [0.01, 1.78, 53.67], [2.13, 4.79, 52.9], [-2.05, 4.83, 52.9], [0.98, 6.89, 52.25], [0.04, 3.68, 52.25], [3.04, 4.8, 49.88], [-2.05, 5.75, 49.88], [0.01, 6.87, 49.19], [0.01, 2.72, 49.19], [1.13, 4.77, 48.47], [-2.07, 3.83, 48.48], [-0.94, 6.84, 46.06], [0.0, 1.76, 46.06], [2.09, 4.79, 45.35], [-2.06, 4.79, 45.35], [0.97, 6.89, 44.64], [0.03, 3.68, 44.64], [3.04, 4.82, 42.23], [-2.05, 5.76, 42.23], [0.01, 6.87, 41.51], [0.01, 2.72, 41.51], [1.13, 4.77, 40.8], [-2.07, 3.83, 40.8], [-0.94, 6.84, 38.39], [0.0, 1.76, 38.39], [2.09, 4.79, 37.67], [-2.06, 4.79, 37.68], [0.97, 6.88, 36.97], [0.03, 3.68, 36.97], [3.07, 4.84, 34.62], [-2.01, 5.82, 34.63], [0.05, 6.89, 33.93], [0.04, 2.77, 33.94], [1.16, 4.8, 33.15], [-2.05, 3.87, 33.26]], "largest_force_eV_per_A": 0.04}, "notes_on_the_results": {"warnings": ["Alone, the slab of Ba₂ZnN₂ carries a field, by which its bare levels were moved 0.12 eV.", "Alone, the slab of Ba₂ZnN₂ has states deep in its gap, as a face that isn't fully reconstructed does. Its bare levels, the dipole and the work may therefore be far from a real surface's, and so may the line-up where the crystals hardly bond.", "In r²SCAN's narrower gaps the two crystals' bands overlap, so charge that passes between them may make the offsets too small.", "The comparison with measurements had no search of the whole zone, and took every spin–orbit shift from r²SCAN, so it doesn't test how the edges of PdSe₂ are found here."]}, "run_times": ["structure search with the learned potential PET-MAD and D3 (76 atoms): 177 s on 16 vCPUs (AMD EPYC).", "r²SCAN+rVV10 potentials and edges of a bulk crystal in our DFT code, 2 runs (5 to 12 atoms): 5 to 7 s each on 16 vCPUs (AMD EPYC).", "HSE06 band edges of a bulk crystal in our DFT code, 2 runs (5 to 12 atoms): 9 to 19 s each on 16 vCPUs (AMD EPYC, Intel Xeon).", "r²SCAN+rVV10 relaxation of a slab in our DFT code, 2 runs (40 to 76 atoms): 274 to 3,367 s each on 16 vCPUs (Intel Xeon).", "r²SCAN+rVV10 single point of a slab in our DFT code, 2 runs (40 to 76 atoms): 142 to 1,205 s each on 16 vCPUs (Intel Xeon).", "r²SCAN+rVV10 relaxation of a slab in our DFT code (36 atoms): 234 s on 16 vCPUs (Intel Xeon).", "r²SCAN+rVV10 single point of a slab in our DFT code (36 atoms): 69 s on 16 vCPUs (Intel Xeon).", "HSE06 band edges of Ba₂ZnN₂, at listed points and over the zone, in our DFT code (5 atoms): 12 s on 16 vCPUs (AMD EPYC).", "HSE06 band edges of PdSe₂, at listed points and over the zone, in our DFT code (12 atoms): 21 s on 16 vCPUs (AMD EPYC).", "HSE06 band edges of PdSe₂ over the zone, without and with spin–orbit coupling, each started from r²SCAN, in our DFT code (12 atoms): 339 s on 16 vCPUs (Intel Xeon)."]}